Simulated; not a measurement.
{"material": "P-3m1 SrMg₂Bi₂(10-11) on R-3m B(10-11)", "family": "junctions of semiconductors and insulators", "design": {"substrate": "B", "film": "SrMg2Bi2", "fit": 1}, "method": "One abrupt interface between two stoichiometric slabs in vacuum, at 0 K, with the film strained to the substrate. Indices are on the axes of each space group's standard setting. Each crystal was relaxed beforehand in r²SCAN+rVV10 in VASP. The learned potential PET-MAD ranked its faces and endings, and with D3 chose the arrangement, and but for magnetic metals and some other magnets set the film's thinning and inner displacements and each slab's far face, which DFT holds as they are. r²SCAN+rVV10 in our DFT code (PAW, 480 eV, dipole correction) relaxed up to 6 Å on each side of the interface, and the same atoms of each slab alone, for up to three pairs of endings. The values are those of the pair with the highest work of separation less the cost of its two cuts, which is the potential's less what the bare slabs gain in DFT. That pair's bare substrate is then looked up in a table, made once beforehand, of the slabs that this library's calculations relaxed for the same cut of that face. The lowest in the same cell and on the same k-mesh is taken, unless one on another mesh, or in a smaller cell that tiles this one, is clearly lower. Any with more paired anions is passed over. The table's slab is run as it stands, in this cell and on this k-mesh, and here it's 0.30 J/m² lower than the search's own. So the work of separation, the substrate's bare levels and the dipole are that slab's. The bare film is the search's own, and may not be its lowest. The field that carries the joined cell's band edges to the interface is still fitted with the search's own slab. Band edges are those of the unstrained bulk crystals in HSE06, plus any spin–orbit shift, lined up by the atoms' potentials in each slab's middle, and followed to the interface along any field there. The spin–orbit shifts of SrMg₂Bi₂ are HSE06's own, on that build. They're how far the whole zone's edges move, against the mean potential, when the coupling is turned on.", "check_against_measurements": {"summary": "The valence offsets were compared with published measurements on 103 pairs, whatever face was measured, and the conduction offsets on 40, many of them derived from measured gaps. They were 0.91 and 0.93 eV off (root mean square). Half of the valence offsets were within 0.38 eV, but 19 missed by over 1 eV, and the worst by 3.9 eV. Sorted afterwards, those with a face that is said to be made neutral by a partly filled plane, or with a warning of a field, did no better than predicting no change, and those with a gap of over 6 eV were about 1.2 eV off. The work and the dipole are unchecked. About a fifth of the library was added after this comparison: most of its magnets, ordered alloys and semimetals, every crystal of over 24 atoms, and those with Pr, Nd or a noble gas.", "properties": {"valence offset": {"bar": "missed, with a mean error in a change of 0.92 eV, against a bar of 0.35 and 1.76 for predicting no change", "least_change_taken_as_resolved": "0.95 eV"}, "conduction offset": {"bar": "missed, with a mean error in a change of 0.70 eV, against a bar of 0.35 and 1.42 for predicting no change", "least_change_taken_as_resolved": "0.95 eV"}}}, "known_limit": "Our DFT code often warns that a k-mesh, which is shifted off Γ, lacks the crystal's symmetry. For 107 bulk crystals with that warning, the HSE06 gaps were within 0.1 eV of VASP's. Its effect on the slabs is untested.", "warnings": ["Nothing tests how far the two crystals would react in time, or whether this interface could be grown. Other faces, endings or oxygen contents can give very different values."], "caution": "Some of these results are doubtful; see the notes after them.", "substrate": {"formula": "B", "space_group": "R-3m", "lattice_lengths_A": [4.896, 4.896, 12.508], "face": "(10-11)", "cells_in_the_ending": 1, "outer_planes_before_relaxing": "B₂, B₂ at 0.6 Å, B₄ at 1.5 Å, B₂ at 2.4 Å", "hse06_gap_eV": 2.05, "r2scan_rvv10_gap_without_spin_orbit_coupling_eV": 1.59, "spin_orbit_coupling_included": false, "bare_ionisation_energy_eV": 5.67, "bare_electron_affinity_eV": 3.62}, "film": {"formula": "SrMg2Bi2", "space_group": "P-3m1", "lattice_lengths_A": [4.796, 4.796, 7.939], "face": "(10-11)", "cells_in_the_ending": 1, "outer_planes_before_relaxing": "Mg, SrBi at 0.9 Å, Bi at 1.4 Å, Mg at 2.1 Å", "on_the_relaxed_bare_face": "each element's outermost atom lies at a depth of 0.0 Å for Mg, 0.3 Å for Bi and 0.7 Å for Sr", "note": "The lattice lengths are the unstrained crystal's, and the bare levels the strained film's.", "hse06_gap_eV": 0.48, "r2scan_rvv10_gap_without_spin_orbit_coupling_eV": 1.14, "spin_orbit_coupling_included": true, "bare_ionisation_energy_eV": 3.32, "bare_electron_affinity_eV": 2.84}, "fit": "2 cells of SrMg₂Bi₂(10-11) on 4 of B(10-11), with [1-210] along [1-210], in 86.2 Å² and 252 atoms; the film is strained by +2.1% and −1.7% in the plane and +0.0% along its normal", "values": {"valence_offset_eV": 0.1, "conduction_offset_eV": -1.47, "work_of_separation_J_per_m2": 1.57, "shortest_distance_across_A": 2.16, "interface_dipole_eV": -2.24, "alignment": "between types I and II, as the two valence edges are nearly level"}, "standard_errors": {}, "definitions": {"valence_offset_eV": "The film's valence edge less the substrate's.", "conduction_offset_eV": "The film's conduction edge less the substrate's.", "work_of_separation_J_per_m2": "The energy to part the interface into two relaxed slabs, with the film still strained.", "shortest_distance_across_A": "The shortest distance between an atom of the substrate and one of the film.", "interface_dipole_eV": "How far joining raises the film's levels against the substrate's, from where a common vacuum level puts them."}, "search": ["the learned potential PET-MAD, with D3's dispersion, relaxed 32 placings, and has a work of separation of 1.79 J/m² for this one, against its own bare slabs", "B ends, before relaxing and in one cell of its face, in B₂, B₂ at 0.6 Å, B₄ at 1.5 Å, B₂ at 2.4 Å", "SrMg₂Bi₂ ends, before relaxing and in one cell of its face, in Mg, SrBi at 0.9 Å, Bi at 1.4 Å, Mg at 2.1 Å"], "other_endings": [], "bonding": "shortest distance across 2.16 Å (Mg–B, the film's atom first); contacts within 1.17 times their covalent radii and 0.7 Å of both atoms' shortest: Mg–B 9.3 per nm² at 2.16–2.63 Å, Bi–B 7.0 per nm² at 2.47–2.55 Å, Sr–B 7.0 per nm² at 2.75–2.88 Å", "structure": {"cell_A": [[4.896, 0.0, 0.0], [0.0, 17.61, 0.0], [0.0, 0.0, 50.4]], "symbols": "B B B B B B B B B B B B B B B B B B B B B B B B B B B B B B B B B B B B B B B B B B B B B B B B B B B B B B B B B B B B B B B B B B B B B B B B B B B B B B B B B B B B B B B B B B B B B B B B B B B B B B B B B B B B B B B B B B B B B B B B B B B B B B B B B B B B B B B B B B B B B B B B B B B B B B B B B B B B B B B B B B B B B B B B B B B B B B B B B B B B B B B B B B B B B B B B Mg Bi Sr Bi Mg Mg Bi Sr Bi Mg Mg Bi Sr Bi Mg Mg Bi Sr Bi Mg Mg Bi Sr Bi Mg Mg Bi Sr Bi Mg Mg Bi Sr Bi Mg Mg Bi Sr Bi Mg Mg Bi Sr Bi Mg Mg Bi Sr Bi Mg Mg Bi Sr Bi Mg Mg Bi Sr Bi Mg", "substrate_atoms": 192, "positions_from_the_learned_potential_A": [[2.45, 1.08, 7.23], [2.45, 2.67, 7.28], [0.9, 1.88, 7.67], [4.0, 1.88, 7.67], [1.56, 0.41, 8.53], [3.34, 0.41, 8.53], [3.32, 3.31, 8.59], [1.57, 3.31, 8.59], [3.89, 1.84, 9.46], [1.01, 1.84, 9.46], [2.45, 0.91, 9.94], [2.45, 2.69, 10.03], [0.0, 2.36, 11.07], [0.0, 4.17, 11.16], [3.45, 3.22, 11.64], [1.44, 3.22, 11.64], [4.03, 1.75, 12.49], [0.87, 1.75, 12.49], [3.32, 0.25, 12.57], [1.58, 0.25, 12.57], [1.44, 3.18, 13.42], [3.45, 3.18, 13.42], [0.0, 2.24, 13.92], [4.9, 4.02, 14.01], [2.45, 3.74, 15.06], [4.9, 1.12, 15.16], [3.45, 0.18, 15.66], [1.44, 0.18, 15.66], [1.58, 3.11, 16.5], [3.32, 3.11, 16.5], [0.87, 1.61, 16.58], [4.03, 1.61, 16.58], [1.44, 0.14, 17.43], [3.45, 0.14, 17.43], [2.45, 3.61, 17.91], [0.01, 1.0, 18.01], [2.48, 0.7, 19.03], [2.48, 2.49, 19.13], [1.06, 1.54, 19.63], [3.93, 1.56, 19.58], [1.62, 0.05, 20.47], [3.35, 0.08, 20.43], [3.37, 2.95, 20.58], [1.62, 2.94, 20.58], [4.05, 1.49, 21.36], [0.98, 1.46, 21.39], [2.57, 0.58, 21.89], [2.51, 2.27, 21.93], [0.0, 5.48, 7.23], [0.0, 7.08, 7.28], [3.34, 6.28, 7.67], [1.55, 6.28, 7.67], [4.01, 4.81, 8.53], [0.89, 4.81, 8.53], [0.88, 7.72, 8.59], [4.02, 7.72, 8.59], [1.44, 6.24, 9.46], [3.46, 6.24, 9.46], [4.9, 5.31, 9.94], [4.9, 7.1, 10.03], [2.45, 6.77, 11.07], [2.45, 8.57, 11.16], [1.0, 7.62, 11.64], [3.89, 7.62, 11.64], [1.58, 6.16, 12.49], [3.32, 6.16, 12.49], [0.87, 4.65, 12.57], [4.03, 4.65, 12.57], [3.89, 7.58, 13.42], [1.0, 7.58, 13.42], [2.45, 6.64, 13.92], [2.45, 8.43, 14.01], [4.9, 8.14, 15.06], [2.45, 5.53, 15.16], [1.0, 4.58, 15.66], [3.89, 4.58, 15.66], [4.03, 7.52, 16.5], [0.87, 7.52, 16.5], [3.32, 6.01, 16.58], [1.58, 6.01, 16.58], [3.89, 4.54, 17.43], [1.0, 4.54, 17.43], [4.89, 8.0, 17.91], [2.45, 5.4, 18.01], [0.03, 5.06, 19.06], [0.02, 6.86, 19.12], [3.51, 5.94, 19.64], [1.47, 5.92, 19.59], [4.08, 4.48, 20.54], [0.9, 4.46, 20.52], [0.91, 7.35, 20.5], [4.06, 7.4, 20.56], [1.58, 5.93, 21.34], [3.43, 5.96, 21.39], [0.05, 5.11, 21.95], [0.15, 6.82, 21.95], [2.45, 9.88, 7.23], [2.45, 11.48, 7.28], [0.9, 10.68, 7.67], [4.0, 10.69, 7.67], [1.56, 9.21, 8.53], [3.34, 9.21, 8.53], [3.32, 12.12, 8.59], [1.57, 12.12, 8.59], [3.89, 10.64, 9.46], [1.01, 10.64, 9.46], [2.45, 9.72, 9.94], [2.45, 11.5, 10.03], [0.0, 11.17, 11.07], [0.0, 12.97, 11.16], [3.45, 12.03, 11.64], [1.44, 12.03, 11.64], [4.03, 10.56, 12.49], [0.87, 10.56, 12.49], [3.32, 9.05, 12.57], [1.58, 9.05, 12.57], [1.44, 11.98, 13.42], [3.45, 11.98, 13.42], [0.0, 11.04, 13.92], [4.9, 12.83, 14.01], [2.45, 12.54, 15.06], [4.9, 9.93, 15.16], [3.45, 8.99, 15.66], [1.44, 8.99, 15.66], [1.58, 11.92, 16.5], [3.32, 11.92, 16.5], [0.87, 10.41, 16.58], [4.03, 10.41, 16.58], [1.44, 8.94, 17.43], [3.45, 8.94, 17.43], [2.44, 12.4, 17.92], [4.89, 9.8, 18.01], [2.41, 9.5, 19.05], [2.41, 11.3, 19.15], [0.96, 10.36, 19.61], [3.83, 10.34, 19.64], [1.55, 8.88, 20.46], [3.27, 8.85, 20.5], [3.27, 11.75, 20.61], [1.52, 11.76, 20.6], [3.91, 10.26, 21.39], [0.85, 10.28, 21.38], [2.33, 9.39, 21.93], [2.37, 11.07, 21.99], [0.0, 14.28, 7.23], [0.0, 15.88, 7.28], [3.34, 15.09, 7.67], [1.55, 15.09, 7.67], [4.01, 13.61, 8.53], [0.89, 13.61, 8.53], [0.88, 16.52, 8.59], [4.02, 16.52, 8.59], [1.44, 15.05, 9.46], [3.46, 15.05, 9.46], [4.9, 14.12, 9.94], [4.9, 15.9, 10.03], [2.45, 15.57, 11.07], [2.45, 17.38, 11.16], [1.0, 16.43, 11.64], [3.89, 16.43, 11.64], [1.58, 14.96, 12.49], [3.32, 14.96, 12.49], [0.87, 13.45, 12.57], [4.03, 13.45, 12.57], [3.89, 16.39, 13.42], [1.0, 16.39, 13.42], [2.45, 15.44, 13.92], [2.45, 17.23, 14.01], [4.9, 16.95, 15.06], [2.45, 14.33, 15.16], [1.0, 13.39, 15.66], [3.89, 13.39, 15.66], [4.03, 16.32, 16.5], [0.87, 16.32, 16.5], [3.32, 14.82, 16.58], [1.58, 14.82, 16.58], [3.89, 13.35, 17.43], [1.0, 13.35, 17.43], [0.0, 16.8, 17.91], [2.44, 14.2, 18.01], [4.87, 13.86, 19.07], [4.88, 15.65, 19.11], [3.43, 14.72, 19.6], [1.39, 14.74, 19.64], [3.99, 13.27, 20.56], [0.82, 13.29, 20.57], [0.84, 16.2, 20.52], [3.99, 16.17, 20.46], [1.47, 14.8, 21.39], [3.32, 14.77, 21.34], [4.85, 13.96, 21.98], [4.77, 15.67, 21.92], [1.4, 14.76, 43.17], [3.85, 16.21, 42.92], [1.4, 0.99, 42.48], [1.4, 12.1, 42.29], [3.85, 13.51, 41.44], [3.84, 16.57, 39.98], [1.39, 0.44, 39.15], [1.39, 11.63, 38.84], [3.84, 14.0, 38.54], [1.4, 15.47, 37.77], [1.39, 0.88, 36.23], [1.39, 11.16, 35.46], [3.84, 13.53, 35.16], [1.4, 15.89, 34.86], [3.84, 17.36, 34.09], [1.39, 11.58, 32.55], [3.84, 13.05, 31.78], [1.39, 15.42, 31.48], [3.84, 0.18, 31.18], [3.84, 10.45, 30.41], [3.84, 13.47, 28.87], [1.39, 14.94, 28.1], [3.87, 17.3, 27.79], [3.75, 10.81, 27.52], [1.3, 12.26, 26.81], [2.17, 15.03, 25.24], [3.71, 16.9, 23.67], [3.98, 10.23, 24.14], [4.82, 13.4, 24.39], [2.36, 13.12, 22.73], [3.85, 5.95, 43.17], [1.4, 7.41, 42.92], [3.85, 9.79, 42.48], [3.85, 3.29, 42.29], [1.4, 4.71, 41.44], [1.4, 7.77, 39.98], [3.84, 9.24, 39.15], [3.84, 2.83, 38.84], [1.4, 5.2, 38.54], [3.84, 6.67, 37.77], [3.84, 9.69, 36.23], [3.84, 2.35, 35.46], [1.39, 4.72, 35.16], [3.84, 7.09, 34.86], [1.4, 8.56, 34.09], [3.84, 2.77, 32.55], [1.39, 4.25, 31.78], [3.84, 6.61, 31.48], [1.4, 8.98, 31.18], [1.4, 1.65, 30.41], [1.39, 4.67, 28.87], [3.84, 6.14, 28.1], [1.36, 8.46, 27.74], [1.42, 2.03, 27.55], [3.84, 3.5, 26.85], [3.73, 6.6, 25.13], [1.44, 7.93, 23.79], [1.37, 1.34, 24.31], [0.03, 4.24, 24.25], [2.49, 4.31, 22.76]], "relaxed_positions_A": [[2.45, 1.08, 7.23], [2.45, 2.67, 7.28], [0.9, 1.88, 7.67], [4.0, 1.88, 7.67], [1.56, 0.41, 8.53], [3.34, 0.41, 8.53], [3.32, 3.31, 8.59], [1.57, 3.31, 8.59], [3.89, 1.84, 9.46], [1.01, 1.84, 9.46], [2.45, 0.91, 9.94], [2.45, 2.69, 10.03], [0.0, 2.36, 11.07], [0.0, 4.17, 11.16], [3.45, 3.22, 11.64], [1.44, 3.22, 11.64], [4.03, 1.75, 12.49], [0.87, 1.75, 12.49], [3.32, 0.25, 12.57], [1.58, 0.25, 12.57], [1.44, 3.18, 13.42], [3.45, 3.18, 13.42], [0.0, 2.24, 13.92], [4.9, 4.02, 14.01], [2.45, 3.74, 15.06], [4.9, 1.12, 15.16], [3.45, 0.18, 15.66], [1.44, 0.18, 15.66], [1.58, 3.11, 16.5], [3.32, 3.11, 16.5], [0.87, 1.61, 16.58], [4.03, 1.61, 16.58], [1.44, 0.14, 17.43], [3.45, 0.14, 17.43], [2.45, 3.61, 17.93], [0.0, 0.99, 18.03], [2.46, 0.72, 19.07], [2.47, 2.51, 19.17], [1.04, 1.55, 19.67], [3.92, 1.56, 19.64], [1.6, 0.09, 20.54], [3.33, 0.1, 20.49], [3.36, 2.97, 20.61], [1.61, 2.96, 20.62], [4.03, 1.51, 21.41], [0.97, 1.5, 21.44], [2.55, 0.64, 21.94], [2.5, 2.34, 22.04], [0.0, 5.48, 7.23], [0.0, 7.08, 7.28], [3.34, 6.28, 7.67], [1.55, 6.28, 7.67], [4.01, 4.81, 8.53], [0.89, 4.81, 8.53], [0.88, 7.72, 8.59], [4.02, 7.72, 8.59], [1.44, 6.24, 9.46], [3.46, 6.24, 9.46], [4.9, 5.31, 9.94], [4.9, 7.1, 10.03], [2.45, 6.77, 11.07], [2.45, 8.57, 11.16], [1.0, 7.62, 11.64], [3.89, 7.62, 11.64], [1.58, 6.16, 12.49], [3.32, 6.16, 12.49], [0.87, 4.65, 12.57], [4.03, 4.65, 12.57], [3.89, 7.58, 13.42], [1.0, 7.58, 13.42], [2.45, 6.64, 13.92], [2.45, 8.43, 14.01], [4.9, 8.14, 15.06], [2.45, 5.53, 15.16], [1.0, 4.58, 15.66], [3.89, 4.58, 15.66], [4.03, 7.52, 16.5], [0.87, 7.52, 16.5], [3.32, 6.01, 16.58], [1.58, 6.01, 16.58], [3.89, 4.54, 17.43], [1.0, 4.54, 17.43], [4.9, 8.0, 17.93], [2.45, 5.39, 18.03], [0.03, 5.09, 19.1], [0.02, 6.89, 19.16], [3.5, 5.95, 19.69], [1.47, 5.93, 19.64], [4.08, 4.5, 20.59], [0.91, 4.48, 20.57], [0.92, 7.38, 20.54], [4.07, 7.41, 20.61], [1.59, 5.95, 21.4], [3.45, 5.99, 21.46], [0.07, 5.13, 22.02], [0.15, 6.85, 21.99], [2.45, 9.88, 7.23], [2.45, 11.48, 7.28], [0.9, 10.68, 7.67], [4.0, 10.69, 7.67], [1.56, 9.21, 8.53], [3.34, 9.21, 8.53], [3.32, 12.12, 8.59], [1.57, 12.12, 8.59], [3.89, 10.64, 9.46], [1.01, 10.64, 9.46], [2.45, 9.72, 9.94], [2.45, 11.5, 10.03], [0.0, 11.17, 11.07], [0.0, 12.97, 11.16], [3.45, 12.03, 11.64], [1.44, 12.03, 11.64], [4.03, 10.56, 12.49], [0.87, 10.56, 12.49], [3.32, 9.05, 12.57], [1.58, 9.05, 12.57], [1.44, 11.98, 13.42], [3.45, 11.98, 13.42], [0.0, 11.04, 13.92], [4.9, 12.83, 14.01], [2.45, 12.54, 15.06], [4.9, 9.93, 15.16], [3.45, 8.99, 15.66], [1.44, 8.99, 15.66], [1.58, 11.92, 16.5], [3.32, 11.92, 16.5], [0.87, 10.41, 16.58], [4.03, 10.41, 16.58], [1.44, 8.94, 17.43], [3.45, 8.94, 17.43], [2.45, 12.41, 17.93], [4.89, 9.79, 18.03], [2.43, 9.52, 19.08], [2.42, 11.31, 19.18], [0.98, 10.36, 19.65], [3.86, 10.35, 19.67], [1.57, 8.9, 20.5], [3.3, 8.89, 20.55], [3.29, 11.76, 20.63], [1.54, 11.78, 20.62], [3.93, 10.3, 21.43], [0.88, 10.32, 21.42], [2.35, 9.44, 21.95], [2.4, 11.14, 22.05], [0.0, 14.28, 7.23], [0.0, 15.88, 7.28], [3.34, 15.09, 7.67], [1.55, 15.09, 7.67], [4.01, 13.61, 8.53], [0.89, 13.61, 8.53], [0.88, 16.52, 8.59], [4.02, 16.52, 8.59], [1.44, 15.05, 9.46], [3.46, 15.05, 9.46], [4.9, 14.12, 9.94], [4.9, 15.9, 10.03], [2.45, 15.57, 11.07], [2.45, 17.38, 11.16], [1.0, 16.43, 11.64], [3.89, 16.43, 11.64], [1.58, 14.96, 12.49], [3.32, 14.96, 12.49], [0.87, 13.45, 12.57], [4.03, 13.45, 12.57], [3.89, 16.39, 13.42], [1.0, 16.39, 13.42], [2.45, 15.44, 13.92], [2.45, 17.23, 14.01], [4.9, 16.95, 15.06], [2.45, 14.33, 15.16], [1.0, 13.39, 15.66], [3.89, 13.39, 15.66], [4.03, 16.32, 16.5], [0.87, 16.32, 16.5], [3.32, 14.82, 16.58], [1.58, 14.82, 16.58], [3.89, 13.35, 17.43], [1.0, 13.35, 17.43], [0.0, 16.81, 17.93], [2.45, 14.19, 18.03], [4.87, 13.9, 19.11], [4.88, 15.69, 19.16], [3.43, 14.74, 19.64], [1.4, 14.75, 19.69], [3.99, 13.29, 20.58], [0.83, 13.31, 20.6], [0.84, 16.22, 20.6], [3.98, 16.19, 20.54], [1.45, 14.8, 21.46], [3.32, 14.77, 21.4], [4.84, 13.95, 22.03], [4.76, 15.67, 22.0], [1.3, 14.65, 43.25], [3.75, 16.11, 43.0], [1.3, 0.88, 42.56], [1.3, 11.99, 42.38], [3.75, 13.41, 41.52], [3.74, 16.47, 40.06], [1.29, 0.34, 39.23], [1.29, 11.53, 38.92], [3.74, 13.9, 38.63], [1.3, 15.37, 37.85], [1.29, 0.78, 36.31], [1.29, 11.05, 35.54], [3.74, 13.42, 35.24], [1.29, 15.79, 34.94], [3.74, 17.26, 34.17], [1.29, 11.48, 32.63], [3.74, 12.95, 31.86], [1.29, 15.31, 31.56], [3.74, 0.07, 31.26], [3.74, 10.35, 30.49], [3.74, 13.37, 28.95], [1.29, 14.84, 28.18], [3.79, 17.21, 27.84], [3.66, 10.74, 27.62], [1.22, 12.19, 26.83], [1.91, 15.21, 25.3], [3.63, 16.95, 23.79], [3.86, 10.33, 24.24], [4.74, 13.46, 24.52], [2.28, 13.13, 22.89], [3.75, 5.85, 43.25], [1.3, 7.3, 43.0], [3.75, 9.69, 42.56], [3.75, 3.19, 42.38], [1.3, 4.6, 41.52], [1.3, 7.66, 40.06], [3.74, 9.14, 39.23], [3.74, 2.73, 38.92], [1.29, 5.09, 38.63], [3.74, 6.56, 37.85], [3.74, 9.58, 36.31], [3.74, 2.25, 35.54], [1.29, 4.62, 35.24], [3.74, 6.98, 34.94], [1.3, 8.46, 34.17], [3.74, 2.67, 32.63], [1.29, 4.14, 31.86], [3.74, 6.51, 31.56], [1.29, 8.88, 31.26], [1.3, 1.54, 30.49], [1.29, 4.56, 28.95], [3.74, 6.03, 28.18], [1.25, 8.39, 27.84], [1.35, 1.94, 27.63], [3.77, 3.41, 26.81], [3.38, 6.59, 25.26], [1.36, 8.08, 23.83], [1.19, 1.48, 24.3], [0.2, 4.56, 24.48], [2.64, 4.32, 22.92]], "largest_force_eV_per_A": 0.057}, "notes_on_the_results": {"warnings": ["Alone, the slab of B has states deep in its gap, as a face that isn't fully reconstructed does. Its bare levels, the dipole and the work may therefore be far from a real surface's, and so may the line-up where the crystals hardly bond.", "The joined cell has next to no gap in r²SCAN, so the offsets depend on how the states there are filled.", "The joined cell has rearranged, moving an atom of Mg in SrMg₂Bi₂ by 1.8 Å, and another search could end elsewhere.", "The crystals have begun to react or mix, and the values include that. These atoms have lost at least half of their shortest bonds to their own crystal, and are bonded to the other: 1 Bi of SrMg₂Bi₂ (from Mg to B).", "Alone, the slab of B has rearranged, moving an atom of B by 1.9 Å. Its bare levels are that slab's, and the work is measured against it.", "The method joins the film to the table's slab again only where under 0.5 J/m² of work is left, so this joined cell is the search's own, and may not be the lowest. A lower one would have a higher work, and could have another line-up and dipole.", "The comparison with measurements had each search's own bare slabs and joined cell, so it doesn't test a work that is found this way.", "The comparison with measurements had no search of the whole zone, and took every spin–orbit shift from r²SCAN, so it doesn't test how the edges of SrMg₂Bi₂ are found here."]}, "run_times": ["structure search with the learned potential PET-MAD and D3 (252 atoms): 955 s on 16 vCPUs (AMD EPYC).", "r²SCAN+rVV10 potentials and edges of a bulk crystal in our DFT code, 2 runs (5 to 12 atoms): 4 to 5 s each on 16 vCPUs (AMD EPYC).", "HSE06 band edges of a bulk crystal in our DFT code, 2 runs (5 to 12 atoms): 7 to 10 s each on 16 vCPUs (AMD EPYC, Intel Xeon).", "r²SCAN+rVV10 relaxation of a slab in our DFT code, 3 runs (60 to 252 atoms): 81 to 2,314 s each on 16 vCPUs (AMD EPYC, Intel Xeon).", "r²SCAN+rVV10 single point of a slab in our DFT code, 3 runs (60 to 252 atoms): 32 to 368 s each on 16 vCPUs (AMD EPYC, Intel Xeon).", "r²SCAN+rVV10 single point of the table's slab in our DFT code (192 atoms): 46 s on 16 vCPUs (Intel Xeon).", "HSE06 band edges of B, at listed points and over the zone, in our DFT code (12 atoms): 10 s on 16 vCPUs (AMD EPYC).", "HSE06 band edges of SrMg₂Bi₂, at listed points and over the zone, in our DFT code (5 atoms): 22 s on 16 vCPUs (Intel Xeon).", "HSE06 band edges of SrMg₂Bi₂ over the zone, without and with spin–orbit coupling, each started from r²SCAN, in our DFT code (5 atoms): 219 s on 16 vCPUs (Intel Xeon)."]}